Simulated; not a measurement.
{"property": "how strain changes a point defect's energies", "host": "polar Hf0.5Zr0.5O2 with its cations ordered", "formula": "HfZrO4", "defect": "W on a site of Hf paired with Y on a site of Zr", "symbol": "W_Hf–Y_Zr", "method": "Plane-wave PAW DFT, in a supercell of 144 sites with one k-point away from Γ, Gaussian smearing of 0.01 eV and no symmetry, at 0 K and without vibrations, dispersion or spin–orbit coupling. Each charge starts from its own lowest site, structure and spin, which a search of many sites, rebonded shapes and random moves had found in r²SCAN and HSE06, without strain and with an older build. HSE06 relaxed the atoms to 0.005 eV/Å without strain, and to 0.01 at each strain of the series. DD-r²SCAN and r²SCAN each moved the atoms again, without strain. Each method has its own lattice and elastic constants, and its cutoff's middle is 510 eV in HSE06, 570 eV in DD-r²SCAN and 570 eV in r²SCAN. DD-r²SCAN is a dielectric-dependent global hybrid on r²SCAN, whose 20.5% of exact exchange is the inverse of r²SCAN's optical permittivity. Each relaxed cell was searched for lower electronic states, with an open shell's net spin held. A strained one starts from the unstrained structure and magnetic order, so another form may come lower under strain. Dipoles come from the stress less the perfect supercell's, averaged over the defect's own symmetry. Charged formation energies have Kumagai and Oba's correction, with r²SCAN's static permittivity and its slope in the strain. Their dipoles take the band edge's own slope, in place of the program's estimated offset.", "known_error": "Against measurements, and as a share of their mean size, HSE06 missed the volumes of 12 dopants in Si, Ge, GaAs and diamond by 20% on average, the pressure shifts of 16 levels in Si, Ge, GaAs and InP by 19%, and the traceless dipoles of 6 defects in Si and diamond by 26%, with every clear sign right. Most of those levels' shifts are largely the band's own. No other host was checked, and so no oxide or nitride.", "definitions": "Strain and stress are positive in tension. The conventional cell's a lies along x and its b in the plane of x and y, and tensors are listed as xx, yy, zz, yz, xz and xy. The elastic dipole is minus the formation energy's slope in the strain, with the atoms' chemical potentials fixed. The relaxation volume is that energy's slope in the pressure, where 1 Å³ is 6.24 meV/GPa. It's the crystal's change of volume at a fixed number of sites. An atom's listed neighbours are only its nearest, and may leave out bonds that are over about a tenth longer. A charged defect's values depend on where its electrons go, and have the Fermi level tied to the valence band's top unless they name the conduction band. Where a strain splits either edge, dipoles and slopes take its mean, while the series takes the highest valence state and the lowest conduction one. Under biaxial strain the crystal is a film on the named plane with a free face, and under uniaxial stress a bar along the named direction with free sides, both by linear elasticity. The values hold only for the printed form and its copies under the host's symmetry. Any form on an unlike site or along an unlike bond wasn't strained, though it can lie close in energy and have slopes of the other sign.", "notes": ["By the search it can also take the charge -7, -5, -4, -3 and -2, at which it wasn't strained.", "All the methods share a supercell and k-point that needn't have the host's symmetry. Where an unpaired electron has nearly equal orbitals to choose from, that can pick one or turn the dipole.", "At a biaxial strain of +2% in HSE06, the charge +1 may have changed its form, as an atom moved 0.32 Å.", "At a biaxial strain of +2% in HSE06, the charge 0 may have changed its form, as an atom moved 0.21 Å and its energy is 16 meV higher than the stresses account for."], "host_crystal": {"space_group": "Pc", "a_b_c_Å": {"HSE06": [5.256, 5.046, 5.072], "DD-r²SCAN": [5.242, 5.034, 5.059], "r²SCAN": [5.265, 5.051, 5.078]}, "β_in_HSE06_degrees": 90.2, "volume_per_atom_Å3": {"HSE06": 11.21, "DD-r²SCAN": 11.13, "r²SCAN": 11.25}, "bulk_modulus_GPa": {"HSE06": 215, "DD-r²SCAN": 227, "r²SCAN": 214}, "elastic_constants_in_HSE06_GPa": {"C11": 370, "C12": 141, "C13": 105, "C22": 415, "C23": 132, "C25": 3, "C33": 406, "C35": 3, "C44": 95, "C46": -2, "C55": 88, "C66": 130}, "band_gap_eV": {"HSE06": 5.63, "DD-r²SCAN": 6.36, "r²SCAN": 4.47}, "gap_under_pressure_meV_per_GPa": {"HSE06": 10.9, "DD-r²SCAN": 13.5, "r²SCAN": 13.0}, "dipole_to_add_per_unit_charge_for_the_conduction_band_in_HSE06_eV": [-0.3, 3.6, 4.3, 0.0, 0.6, 0.0]}, "states": [{"charge": 1, "net_spin_μB": 0, "structure_in_HSE06": {"point_group_within_0.1_Å": "1", "in_words": "One Y has 7 O at 2.20 to 2.35 Å, and lies on a site of Zr, which in the perfect crystal has 7 neighbours at a mean 2.16 Å. One W has 5 O at 1.81 to 2.02 Å and 2 O at 2.21 to 2.23 Å, and lies on a site of Hf, which in the perfect crystal has 7 neighbours at a mean 2.15 Å.", "nearest_atoms_Å": ["W 0.17 -1.34 -1.30", "Y -0.17 1.34 1.30", "O -0.67 0.13 -1.95", "O 0.64 -0.48 0.30", "O 1.06 -2.59 -2.48", "O -1.09 -2.31 -0.14", "O 1.84 -0.39 -1.93", "O -1.41 -2.28 -2.53", "O 1.24 2.44 2.58", "O 1.41 -2.71 -0.06", "O -0.84 0.31 3.19", "O -2.03 0.32 0.47", "O -1.32 2.78 -0.06", "O -1.48 2.76 2.58", "O 1.44 2.42 -0.05"]}, "Bader_charges_and_volumes_in_HSE06": "Y +2.29 e and 11.5 Å³; W +3.23 e and 8.5 Å³; the perfect host's Hf +2.78 e and 9.7 Å³; the perfect host's O -1.38 e and 11.9 Å³; the perfect host's Zr +2.74 e and 9.8 Å³", "elastic_dipole_eV": {"HSE06": [6.5, 1.4, 2.8, 2.6, -1.2, -2.6], "DD-r²SCAN": [5.7, 1.1, 2.4, 2.6, -1.3, -2.5], "r²SCAN": [5.9, 1.7, 2.7, 2.4, -1.1, -2.4]}, "relaxation_volume_Å3": {"HSE06": 2.9, "DD-r²SCAN": 2.3, "r²SCAN": 2.7}, "relaxation_volume_with_the_Fermi_level_at_the_conduction_band_Å3": {"HSE06": 4.6, "DD-r²SCAN": 4.4, "r²SCAN": 4.8}, "slopes_of_the_formation_energy": {"meV_per_%_of_biaxial_strain": {"(0 0 1)": {"HSE06": -63, "DD-r²SCAN": -54, "r²SCAN": -60}}, "meV_per_%_of_strain_under_uniaxial_stress": {"[1 0 0]": {"HSE06": -57, "DD-r²SCAN": -49, "r²SCAN": -49}}}}, {"charge": 0, "net_spin_μB": 1, "structure_in_HSE06": {"point_group_within_0.04_Å": "1", "in_words": "One Y has 7 O at 2.21 to 2.35 Å, and lies on a site of Zr, which in the perfect crystal has 7 neighbours at a mean 2.16 Å. One W has 5 O at 1.87 to 2.08 Å and 2 O at 2.23 Å, and lies on a site of Hf, which in the perfect crystal has 7 neighbours at a mean 2.15 Å. The largest moments, in μB, are 0.76 on W.", "nearest_atoms_Å": ["W 0.17 -1.33 -1.29", "Y -0.18 1.33 1.29", "O 0.63 -0.51 0.33", "O -0.73 0.22 -2.01", "O 1.10 -2.61 -2.52", "O 1.81 -0.33 -2.01", "O -1.20 -2.30 -0.07", "O 1.24 2.43 2.58", "O -1.41 -2.29 -2.53", "O 1.37 -2.76 -0.05", "O -2.04 0.33 0.48", "O -0.83 0.31 3.20", "O -1.32 2.78 -0.06", "O -1.49 2.75 2.57", "O 1.43 2.41 -0.05"]}, "Bader_charges_and_volumes_in_HSE06": "Y +2.28 e and 11.5 Å³; W +2.88 e and 9.7 Å³", "elastic_dipole_eV": {"HSE06": [2.0, 3.5, 3.7, 1.4, -1.4, -0.8], "DD-r²SCAN": [2.1, 3.8, 4.0, 1.4, -1.6, -0.8], "r²SCAN": [2.3, 4.0, 4.1, 1.3, -1.4, -0.8]}, "relaxation_volume_Å3": {"HSE06": 2.3, "DD-r²SCAN": 2.3, "r²SCAN": 2.6}, "slopes_of_the_formation_energy": {"meV_per_%_of_biaxial_strain": {"(0 0 1)": {"HSE06": -34, "DD-r²SCAN": -35, "r²SCAN": -38}}, "meV_per_%_of_strain_under_uniaxial_stress": {"[1 0 0]": {"HSE06": -4, "DD-r²SCAN": -2, "r²SCAN": -3}}}}, {"charge": -1, "net_spin_μB": 2, "structure_in_HSE06": {"point_group_within_0.04_Å": "1", "in_words": "One W has 7 O at 1.96 to 2.27 Å, and lies on a site of Hf, which in the perfect crystal has 7 neighbours at a mean 2.15 Å. One Y has 7 O at 2.17 to 2.36 Å, and lies on a site of Zr, which in the perfect crystal has 7 neighbours at a mean 2.16 Å. The largest moments, in μB, are 1.52 on W.", "nearest_atoms_Å": ["W 0.18 -1.36 -1.27", "Y -0.18 1.35 1.27", "O 0.71 -0.41 0.35", "O -0.77 0.32 -1.99", "O 1.18 -2.67 -2.54", "O -1.26 -2.29 -0.06", "O 1.83 -0.28 -2.06", "O 1.34 -2.74 -0.05", "O 1.23 2.45 2.58", "O -1.44 -2.29 -2.56", "O -2.06 0.36 0.50", "O -0.83 0.35 3.21", "O -1.33 2.81 -0.06", "O -1.50 2.79 2.57", "O 1.43 2.45 -0.06"]}, "Bader_charges_and_volumes_in_HSE06": "W +2.50 e and 11.0 Å³; Y +2.27 e and 11.4 Å³", "elastic_dipole_eV": {"HSE06": [2.0, 7.9, 7.1, 2.1, -1.5, 0.5], "DD-r²SCAN": [2.7, 8.7, 7.8, 2.1, -1.6, 0.6], "r²SCAN": [2.3, 8.1, 7.5, 2.0, -1.5, 0.6]}, "relaxation_volume_Å3": {"HSE06": 4.0, "DD-r²SCAN": 4.4, "r²SCAN": 4.3}, "relaxation_volume_with_the_Fermi_level_at_the_conduction_band_Å3": {"HSE06": 2.3, "DD-r²SCAN": 2.3, "r²SCAN": 2.3}, "slopes_of_the_formation_energy": {"meV_per_%_of_biaxial_strain": {"(0 0 1)": {"HSE06": -58, "DD-r²SCAN": -66, "r²SCAN": -59}}, "meV_per_%_of_strain_under_uniaxial_stress": {"[1 0 0]": {"HSE06": 15, "DD-r²SCAN": 14, "r²SCAN": 15}}}}], "levels": [{"transition": "(+1/0)", "above_the_valence_band_eV": {"HSE06": 3.19, "DD-r²SCAN": 3.46, "r²SCAN": 2.57}, "growth_of_its_distance_from_the_valence_band_meV_per_GPa": {"HSE06": -4, "DD-r²SCAN": 0, "r²SCAN": -1}, "growth_of_its_distance_from_the_conduction_band_meV_per_GPa": {"HSE06": 15, "DD-r²SCAN": 13, "r²SCAN": 14}}, {"transition": "(0/-1)", "above_the_valence_band_eV": {"HSE06": 3.72, "DD-r²SCAN": 3.99, "r²SCAN": 3.02}, "growth_of_its_distance_from_the_valence_band_meV_per_GPa": {"HSE06": 11, "DD-r²SCAN": 13, "r²SCAN": 11}, "growth_of_its_distance_from_the_conduction_band_meV_per_GPa": {"HSE06": 0, "DD-r²SCAN": 0, "r²SCAN": 2}}], "agreement_of_the_methods": "Each of the defect's volumes and slopes has 3 methods. Of the 12 that aren't close to zero, they agree on every sign, and their range is a median 12% of the largest size. They agree on the order of the charges' volumes.", "series_in_HSE06": {"hydrostatic_pressure": {"volume_change_%": [-1.5, 0.0, 1.5], "pressure_GPa": [3.38, 0.0, -3.06], "band_gap_eV": [5.668, 5.627, 5.598], "charge_+1": {"change_in_formation_energy_meV": [47, 0, -73], "the_same_at_the_conduction_band_meV": [89, 0, -101], "mean_distance_from_Y_to_its_7_nearest_O_Å": [2.263, 2.276, 2.289], "mean_distance_from_W_to_its_5_nearest_O_Å": [1.925, 1.922, 1.917]}, "charge_0": {"change_in_formation_energy_meV": [44, 0, -48], "mean_distance_from_Y_to_its_7_nearest_O_Å": [2.262, 2.275, 2.287], "mean_distance_from_W_to_its_5_nearest_O_Å": [1.986, 1.988, 1.988]}, "charge_-1": {"change_in_formation_energy_meV": [86, 0, -75], "mean_distance_from_W_to_its_6_nearest_O_Å": [2.075, 2.082, 2.088], "mean_distance_from_Y_to_its_7_nearest_O_Å": [2.26, 2.273, 2.286]}, "(+1/0)_above_the_valence_band_eV": [3.191, 3.194, 3.218], "(0/-1)_above_the_valence_band_eV": [3.758, 3.715, 3.688]}, "biaxial_strain_on_(0 0 1)": {"strain_%": [-2.0, -1.0, 0.0, 1.0, 2.0], "stress_GPa": [-10.21, -4.89, 0.0, 4.36, 8.01], "volume_change_per_unit_strain": 1.42, "band_gap_eV": [5.648, 5.638, 5.627, 5.625, 5.643], "rise_of_the_valence_top_beyond_its_mean_slope_meV": [0, -1, 0, -4, -19], "charge_+1": {"change_in_formation_energy_meV": [79, 49, 0, -85, -259], "the_same_at_the_conduction_band_meV": [101, 61, 0, -87, -242], "mean_distance_from_Y_to_its_7_nearest_O_Å": [2.253, 2.264, 2.276, 2.288, 2.295], "mean_distance_from_W_to_its_5_nearest_O_Å": [1.926, 1.925, 1.922, 1.916, 1.894]}, "charge_0": {"change_in_formation_energy_meV": [50, 29, 0, -40, -111], "mean_distance_from_Y_to_its_7_nearest_O_Å": [2.252, 2.263, 2.275, 2.286, 2.294], "mean_distance_from_W_to_its_5_nearest_O_Å": [1.983, 1.986, 1.988, 1.987, 1.971]}, "charge_-1": {"change_in_formation_energy_meV": [111, 58, 0, -54, -93], "mean_distance_from_W_to_its_6_nearest_O_Å": [2.068, 2.076, 2.082, 2.088, 2.092], "mean_distance_from_Y_to_its_7_nearest_O_Å": [2.25, 2.262, 2.273, 2.285, 2.297]}, "(+1/0)_above_the_valence_band_eV": [3.165, 3.174, 3.194, 3.239, 3.342], "(0/-1)_above_the_valence_band_eV": [3.776, 3.744, 3.715, 3.701, 3.733]}, "uniaxial_stress_along_[1 0 0]": {"strain_%": [-1.0, 0.0, 1.0], "stress_GPa": [-3.24, 0.0, 2.98], "volume_change_per_unit_strain": 0.55, "band_gap_eV": [5.607, 5.627, 5.648], "charge_+1": {"change_in_formation_energy_meV": [51, 0, -64], "the_same_at_the_conduction_band_meV": [31, 0, -43], "mean_distance_from_Y_to_its_7_nearest_O_Å": [2.272, 2.276, 2.28], "mean_distance_from_W_to_its_5_nearest_O_Å": [1.926, 1.922, 1.917]}, "charge_0": {"change_in_formation_energy_meV": [1, 0, -6], "mean_distance_from_Y_to_its_7_nearest_O_Å": [2.271, 2.275, 2.278], "mean_distance_from_W_to_its_5_nearest_O_Å": [1.989, 1.988, 1.985]}, "charge_-1": {"change_in_formation_energy_meV": [-16, 0, 14], "mean_distance_from_W_to_its_6_nearest_O_Å": [2.081, 2.082, 2.083], "mean_distance_from_Y_to_its_7_nearest_O_Å": [2.269, 2.273, 2.277]}, "(+1/0)_above_the_valence_band_eV": [3.144, 3.194, 3.252], "(0/-1)_above_the_valence_band_eV": [3.698, 3.715, 3.736]}}, "run_times": ["HSE06 relaxation and search for lower states of the perfect supercell, in the DFT code (144 atoms): 38 s on one H100.", "HSE06 relaxation and search for lower states, in the DFT code, 3 runs (144 atoms): 39 to 56 s each on one H100.", "HSE06 relaxations and searches for lower states under strain of the perfect supercell, in the DFT code, 2 runs (144 atoms): 71 to 140 s each on one H200.", "HSE06 relaxations and searches for lower states under strain of the perfect supercell, in the DFT code (144 atoms): 72 s on one H100.", "HSE06 relaxations and searches for lower states under strain, in the DFT code, 3 runs (144 atoms): 227 to 347 s each on one H100.", "DD-r²SCAN relaxation and search for lower states of the perfect supercell, in the DFT code (144 atoms): 51 s on one H100.", "DD-r²SCAN relaxation and search for lower states, in the DFT code, 3 runs (144 atoms): 48 to 69 s each on one H100.", "r²SCAN relaxation and search for lower states of the perfect supercell, in the DFT code (144 atoms): 185 s on 8 vCPUs (AMD EPYC).", "r²SCAN relaxation and search for lower states, in the DFT code, 3 runs (144 atoms): 296 to 516 s each on 8 vCPUs (AMD EPYC 9755)."]}